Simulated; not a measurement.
{"formula": "BaPdAl9", "space_group": "P6_3/mmc", "property": "plasma frequency and Fermi velocity", "method": {"name": "r²SCAN", "program": "The DFT code and BoltzTraP2 26.3.1", "known_error": "In our tests on 28 metals, its plasma frequencies missed the measured ones by 13% in the median and were mostly too high, most of all in the magnets Fe and FeSn, at 1.7 and 2.6 times the measured."}, "notes": ["BoltzTraP2 interpolated the bands from 732 irreducible k-points. The sums over the Fermi surface are at 300 K, without spin–orbit coupling. The plasma frequency is Drude's, unscreened. All electrons are taken to have one mean free path λ, which isn't calculated. Correlations that make electrons heavier are left out."], "structure": {"cell": {"a": 7.653, "c": 8.311}, "sites": [["Ba", "2b", 0, 0, 0.25], ["Pd", "2c", "1/3", "2/3", 0.25], ["Al", "6h", 0.5274, 0.0548, 0.25], ["Al", "12k", 0.21, 0.42, 0.0076]], "relaxed_in": "r²SCAN", "starting_structure": "a guess, made by putting other elements into another crystal's structure, and relaxing or resizing it with learned potentials"}, "values": {"plasma_frequency_eV": 4.1, "rms_fermi_velocity_1e5_m_per_s": 6.84, "resistivity_times_mean_free_path_1e-16_ohm_m2": 20.8, "lowest_plasma_frequency_eV": 3.69, "highest_plasma_frequency_eV": 4.29, "resistivity_times_mean_free_path_along_best_axis_1e-16_ohm_m2": 19.2, "resistivity_times_mean_free_path_along_worst_axis_1e-16_ohm_m2": 25.0}, "ground_state": {"method": "r²SCAN", "program": "dft", "energy_above_hull_meV_per_atom": 7, "magnetic_order": "none"}, "notes_on_the_results": {"notes": ["The plasma frequency is 4.29 eV in the ab plane and 3.69 along c, with a root mean square of 4.10. On their own k-mesh, these sums have 0.26 states per eV and atom at the Fermi level.", "The resistivity times λ is 19.2 × 10⁻¹⁶ Ω m² in the ab plane and 25.0 along c, with a harmonic mean of 20.8."]}, "run_times": {"this_property": ["r²SCAN single point with band energies, 9 runs (22 atoms, 5×5×5 k-mesh): from 9 s (bands at 28 k-points) to 51 s (bands at 732 k-points) on 16 vCPUs (AMD EPYC), summing to 3.6 min.", "BoltzTraP2, band interpolation and Boltzmann transport, 5 runs (22 atoms): from 4 s (12 bands, 28 irreducible k-points) to 10 s (12 bands, 732 irreducible k-points) on 4 vCPUs (Intel Xeon), summing to 32 s.", "Together these used 60 vCPU-minutes."]}}